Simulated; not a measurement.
{"material": "R3m MoS₂(0001) on F-43m SiC(111)B", "family": "junctions of semiconductors and insulators", "design": {"substrate": "SiC", "film": "MoS2 R3m", "fit": 1}, "method": "One abrupt interface between two stoichiometric slabs in vacuum, at 0 K, with the film strained to the substrate. Indices are on the axes of each space group's standard setting. Each crystal was relaxed beforehand in r²SCAN+rVV10 in VASP. The learned potential PET-MAD ranked its faces and endings, and with D3 chose the arrangement, and but for magnetic metals and some other magnets set the film's thinning and inner displacements and each slab's far face, which DFT holds as they are. r²SCAN+rVV10 in our DFT code (PAW, 480 eV, dipole correction) relaxed up to 6 Å on each side of the interface, and the same atoms of each slab alone, for up to three pairs of endings. The values are those of the pair with the highest work of separation less the cost of its two cuts, which is the potential's less what the bare slabs gain in DFT. Band edges are those of the unstrained bulk crystals in HSE06, plus any spin–orbit shift from r²SCAN in VASP, lined up by the atoms' potentials in each slab's middle, and followed to the interface along any field there.", "check_against_measurements": {"summary": "The valence offsets were compared with published measurements on 103 pairs, whatever face was measured, and the conduction offsets on 40, many of them derived from measured gaps. They were 0.91 and 0.93 eV off (root mean square). Half of the valence offsets were within 0.38 eV, but 19 missed by over 1 eV, and the worst by 3.9 eV. Sorted afterwards, those with a face that is said to be made neutral by a partly filled plane, or with a warning of a field, did no better than predicting no change, and those with a gap of over 6 eV were about 1.2 eV off. The work and the dipole are unchecked. About a fifth of the library was added after this comparison: most of its magnets, ordered alloys and semimetals, every crystal of over 24 atoms, and those with Pr, Nd or a noble gas.", "properties": {"valence offset": {"bar": "missed, with a mean error in a change of 0.92 eV, against a bar of 0.35 and 1.76 for predicting no change", "least_change_taken_as_resolved": "0.95 eV"}, "conduction offset": {"bar": "missed, with a mean error in a change of 0.70 eV, against a bar of 0.35 and 1.42 for predicting no change", "least_change_taken_as_resolved": "0.95 eV"}}}, "known_limit": "Our DFT code often warns that a k-mesh, which is shifted off Γ, lacks the crystal's symmetry. For 107 bulk crystals with that warning, the HSE06 gaps were within 0.1 eV of VASP's. Its effect on the slabs is untested.", "warnings": ["Nothing tests whether the two crystals would react, or whether this interface could be grown. Other faces, endings or oxygen contents can give very different values."], "caution": "Some of these results are doubtful; see the notes after them.", "substrate": {"formula": "SiC", "space_group": "F-43m", "lattice_lengths_A": [4.35, 4.35, 4.35], "face": "(111)B", "cells_in_the_ending": 4, "outer_planes_before_relaxing": "Si, C₄ at 1.9 Å, Si₄ at 2.5 Å", "hse06_gap_eV": 2.22, "r2scan_rvv10_gap_without_spin_orbit_coupling_eV": 1.68, "spin_orbit_coupling_included": false, "bare_ionisation_energy_eV": 5.88, "bare_electron_affinity_eV": 3.66}, "film": {"formula": "MoS2", "space_group": "R3m", "lattice_lengths_A": [3.178, 3.178, 18.608], "face": "(0001)", "cells_in_the_ending": 1, "outer_planes_before_relaxing": "S, Mo at 1.6 Å", "note": "The lattice lengths are the unstrained crystal's, and the bare levels the strained film's.", "hse06_gap_eV": 1.41, "r2scan_rvv10_gap_without_spin_orbit_coupling_eV": 1.02, "spin_orbit_coupling_included": true, "bare_ionisation_energy_eV": 5.57, "bare_electron_affinity_eV": 4.16}, "fit": "4 cells of MoS₂(0001) on 4 of SiC(111)B, with [11-20] along [10-1], in 32.8 Å² and 120 atoms; the film is strained by −3.2% and −3.2% in the plane and +1.9% along its normal", "values": {"valence_offset_eV": 0.08, "conduction_offset_eV": -0.74, "work_of_separation_J_per_m2": 0.72, "shortest_distance_across_A": 2.27, "interface_dipole_eV": -0.23, "alignment": "between types I and II, as the two valence edges are nearly level"}, "standard_errors": {"valence_offset_eV": 0.1, "conduction_offset_eV": 0.1, "interface_dipole_eV": 0.1}, "definitions": {"valence_offset_eV": "The film's valence edge less the substrate's.", "conduction_offset_eV": "The film's conduction edge less the substrate's.", "work_of_separation_J_per_m2": "The energy to part the interface into two relaxed slabs, with the film still strained.", "shortest_distance_across_A": "The shortest distance between an atom of the substrate and one of the film.", "interface_dipole_eV": "How far joining raises the film's levels against the substrate's, from where a common vacuum level puts them.", "standard_errors": "Rough allowances for tied endings, a field in a slab, charge in r²SCAN's bands or a semimetal's gap on the k-mesh. They aren't statistical, and leave out the method's own error."}, "search": ["the learned potential PET-MAD, with D3's dispersion, relaxed 32 placings of 2 pairs of endings, and has a work of separation of 0.91 J/m² for this one", "SiC(111)B is made neutral by a partly filled outer plane, and ends, before relaxing and in 4 cells of its face, in Si, C₄ at 1.9 Å, Si₄ at 2.5 Å", "MoS₂ ends, before relaxing and in one cell of its face, in S, Mo at 1.6 Å"], "other_endings": ["in the same DFT with SiC ending in C₃, Si₄ at 0.6 Å, C₄ at 2.5 Å, which ranks 0.41 J/m² behind: valence offset +1.16 eV, conduction offset +0.35 eV, dipole −0.93 eV and work of separation 0.50 J/m² (its joined cell's furthest atom, of C, moved 0.13 Å; less sure, for a field in a slab, charge in r²SCAN's own bands and states deep in a bare slab's gap)"], "bonding": "shortest distance across 2.27 Å (S–Si, the film's atom first); contacts within 1.17 times their covalent radii and 0.7 Å of both atoms' shortest: S–Si 3.1 per nm² at 2.27 Å", "structure": {"cell_A": [[6.152, 0.0, 0.0], [-3.076, 5.328, 0.0], [0.0, 0.0, 60.48]], "symbols": "Si Si Si C C C C Si Si Si Si C C C C Si Si Si Si C C C C Si Si Si Si C C C C Si Si Si Si C C C C Si Si Si Si C C C C Si Si Si Si C C C C Si Si Si Si C C C C Si Si Si Si C C C C Si S Mo S S Mo S S Mo S S Mo S S Mo S S Mo S S Mo S S Mo S S Mo S S Mo S S Mo S S Mo S S Mo S S Mo S S Mo S S Mo S", "substrate_atoms": 72, "positions_from_the_learned_potential_A": [[-1.5, 2.64, 7.51], [0.0, 0.04, 7.52], [1.5, 2.64, 7.51], [1.52, 0.9, 7.8], [0.0, 3.52, 7.8], [4.64, 0.9, 7.8], [3.08, 3.55, 7.76], [0.0, 3.56, 9.68], [1.55, 0.88, 9.68], [3.08, 3.55, 9.77], [4.61, 0.88, 9.68], [3.08, 1.77, 10.32], [1.54, 4.44, 10.32], [0.0, 1.78, 10.34], [-1.54, 4.44, 10.32], [1.54, 4.44, 12.21], [3.08, 1.78, 12.21], [-1.54, 4.44, 12.21], [0.0, 1.78, 12.21], [4.61, 2.66, 12.84], [6.15, 0.0, 12.84], [1.54, 2.66, 12.84], [3.08, 0.0, 12.84], [0.0, -0.0, 14.73], [-1.54, 2.66, 14.73], [3.08, -0.0, 14.73], [1.54, 2.66, 14.73], [-0.0, 3.55, 15.35], [1.54, 0.89, 15.35], [3.08, 3.55, 15.35], [4.61, 0.89, 15.35], [1.54, 0.89, 17.24], [0.0, 3.55, 17.24], [4.61, 0.89, 17.24], [3.08, 3.55, 17.24], [1.54, 4.44, 17.87], [3.08, 1.78, 17.87], [-1.54, 4.44, 17.87], [0.0, 1.78, 17.87], [3.08, 1.78, 19.75], [1.54, 4.44, 19.75], [-0.0, 1.78, 19.75], [-1.54, 4.44, 19.75], [0.0, -0.0, 20.38], [-1.54, 2.66, 20.38], [3.08, -0.0, 20.38], [1.54, 2.66, 20.38], [-1.54, 2.66, 22.26], [-3.08, 5.33, 22.26], [1.54, 2.66, 22.26], [-0.0, 5.33, 22.26], [1.54, 0.89, 22.89], [0.0, 3.55, 22.89], [4.61, 0.89, 22.89], [3.08, 3.55, 22.89], [0.01, 3.56, 24.79], [1.54, 0.89, 24.76], [3.06, 3.56, 24.79], [4.61, 0.87, 24.79], [3.07, 1.77, 25.35], [1.54, 4.44, 25.53], [0.0, 1.77, 25.35], [-1.54, 4.45, 25.35], [1.54, 4.44, 27.59], [3.15, 1.82, 27.22], [-1.54, 4.35, 27.22], [-0.08, 1.82, 27.22], [4.61, 2.66, 27.78], [0.1, 0.06, 27.94], [1.53, 2.54, 27.94], [2.97, 0.06, 27.94], [1.54, 0.89, 28.87], [4.61, 0.89, 52.97], [3.07, 5.33, 51.38], [4.61, 0.89, 49.79], [4.62, 2.65, 46.76], [0.0, 1.76, 45.18], [4.62, 2.65, 43.59], [0.0, 1.77, 40.44], [4.62, 0.88, 38.86], [0.0, 1.77, 37.27], [4.62, 0.88, 34.25], [3.05, 5.31, 32.65], [4.62, 0.89, 31.05], [1.54, 0.89, 52.97], [-0.0, 5.33, 51.38], [1.54, 0.89, 49.79], [1.54, 2.65, 46.76], [3.08, 1.76, 45.18], [1.54, 2.65, 43.59], [3.08, 1.77, 40.44], [1.54, 0.88, 38.86], [3.08, 1.77, 37.27], [1.54, 0.88, 34.23], [0.03, 5.31, 32.65], [1.54, 0.88, 31.12], [3.08, 3.55, 52.97], [4.61, 2.66, 51.38], [3.08, 3.55, 49.79], [3.08, 5.32, 46.76], [-1.53, 4.43, 45.18], [3.08, 5.32, 43.59], [-1.53, 4.43, 40.44], [3.08, 3.54, 38.86], [-1.53, 4.43, 37.27], [3.08, 3.55, 34.25], [4.62, 2.66, 32.65], [3.08, 3.54, 31.05], [-0.0, 3.55, 52.97], [1.54, 2.66, 51.38], [-0.0, 3.55, 49.79], [0.0, 5.32, 46.76], [1.54, 4.43, 45.18], [0.0, 5.32, 43.59], [1.54, 4.43, 40.44], [0.0, 3.54, 38.86], [1.54, 4.43, 37.27], [0.0, 3.55, 34.25], [1.54, 2.68, 32.65], [-0.0, 3.54, 31.05]], "relaxed_positions_A": [[-1.5, 2.64, 7.51], [0.0, 0.04, 7.52], [1.5, 2.64, 7.51], [1.52, 0.9, 7.8], [0.0, 3.52, 7.8], [4.64, 0.9, 7.8], [3.08, 3.55, 7.76], [0.0, 3.56, 9.68], [1.55, 0.88, 9.68], [3.08, 3.55, 9.77], [4.61, 0.88, 9.68], [3.08, 1.77, 10.32], [1.54, 4.44, 10.32], [0.0, 1.78, 10.34], [-1.54, 4.44, 10.32], [1.54, 4.44, 12.21], [3.08, 1.78, 12.21], [-1.54, 4.44, 12.21], [0.0, 1.78, 12.21], [4.61, 2.66, 12.84], [6.15, 0.0, 12.84], [1.54, 2.66, 12.84], [3.08, 0.0, 12.84], [0.0, 0.0, 14.73], [-1.54, 2.66, 14.73], [3.08, 0.0, 14.73], [1.54, 2.66, 14.73], [0.0, 3.55, 15.35], [1.54, 0.89, 15.35], [3.08, 3.55, 15.35], [4.61, 0.89, 15.35], [1.54, 0.89, 17.24], [0.0, 3.55, 17.24], [4.61, 0.89, 17.24], [3.08, 3.55, 17.24], [1.54, 4.44, 17.87], [3.08, 1.78, 17.87], [-1.54, 4.44, 17.87], [0.0, 1.78, 17.87], [3.08, 1.78, 19.75], [1.54, 4.44, 19.75], [0.0, 1.78, 19.75], [-1.54, 4.44, 19.75], [0.0, 0.0, 20.38], [-1.54, 2.66, 20.38], [3.08, 0.0, 20.38], [1.54, 2.66, 20.38], [-1.54, 2.66, 22.26], [-3.08, 5.33, 22.26], [1.54, 2.66, 22.26], [0.0, 5.33, 22.26], [1.54, 0.89, 22.89], [0.0, 3.55, 22.89], [4.61, 0.89, 22.89], [3.08, 3.55, 22.89], [0.01, 3.56, 24.79], [1.54, 0.89, 24.76], [3.06, 3.56, 24.79], [4.61, 0.87, 24.79], [3.07, 1.77, 25.36], [1.54, 4.44, 25.53], [0.0, 1.77, 25.36], [-1.54, 4.44, 25.36], [1.54, 4.44, 27.56], [3.15, 1.82, 27.22], [-1.54, 4.35, 27.22], [-0.08, 1.82, 27.22], [4.61, 2.66, 27.83], [0.1, 0.06, 27.95], [1.54, 2.55, 27.95], [2.98, 0.06, 27.95], [1.54, 0.89, 28.83], [4.61, 0.89, 53.06], [3.07, 5.33, 51.47], [4.61, 0.89, 49.89], [4.62, 2.66, 46.86], [0.0, 1.77, 45.27], [4.62, 2.66, 43.69], [0.0, 1.77, 40.54], [4.62, 0.88, 38.95], [0.0, 1.77, 37.37], [4.62, 0.89, 34.24], [3.06, 5.31, 32.65], [4.62, 0.89, 31.04], [1.53, 0.89, 53.06], [-0.0, 5.33, 51.47], [1.53, 0.89, 49.89], [1.54, 2.66, 46.86], [3.08, 1.77, 45.27], [1.54, 2.66, 43.69], [3.08, 1.77, 40.54], [1.54, 0.88, 38.95], [3.08, 1.77, 37.37], [1.54, 0.88, 34.22], [0.02, 5.31, 32.65], [1.54, 0.88, 31.1], [3.07, 3.56, 53.06], [4.61, 2.67, 51.47], [3.07, 3.56, 49.89], [3.08, 5.32, 46.86], [-1.54, 4.44, 45.27], [3.08, 5.32, 43.69], [-1.54, 4.44, 40.54], [3.08, 3.55, 38.95], [-1.54, 4.44, 37.37], [3.08, 3.55, 34.24], [4.62, 2.66, 32.64], [3.08, 3.55, 31.04], [-0.0, 3.56, 53.06], [1.53, 2.67, 51.47], [-0.0, 3.56, 49.89], [0.0, 5.32, 46.86], [1.54, 4.44, 45.27], [0.0, 5.32, 43.69], [1.54, 4.44, 40.54], [0.0, 3.55, 38.95], [1.54, 4.44, 37.37], [0.0, 3.55, 34.24], [1.54, 2.68, 32.65], [-0.0, 3.55, 31.04]], "largest_force_eV_per_A": 0.047}, "notes_on_the_results": {"warnings": ["The slab of SiC carries a field, by which its levels are put 0.65 eV higher at the interface than in its middle. The values are less sure for that.", "Alone, the slab of SiC has states deep in its gap, as a face that isn't fully reconstructed does. Its bare levels, the dipole and the work may therefore be far from a real surface's.", "The joined cell has next to no gap in r²SCAN, so the offsets depend on how the states there are filled.", "The joined cell has rearranged, moving an atom of Si in SiC by 2.0 Å, and another search could end elsewhere.", "Alone, the slab of SiC has rearranged, moving an atom of Si by 2.0 Å, much as in the joined cell. Its bare levels are that slab's, and the work is measured against it."]}, "run_times": ["structure search with the learned potential PET-MAD and D3 (120 atoms): 320 s on 16 vCPUs (AMD EPYC).", "r²SCAN+rVV10 potentials and edges of a bulk crystal in our DFT code, 2 runs (2 to 3 atoms): 6 to 9 s each on 16 vCPUs (AMD EPYC, Intel Xeon).", "HSE06 band edges of a bulk crystal in our DFT code, 2 runs (2 to 3 atoms): 8 to 17 s each on 16 vCPUs (AMD EPYC, Intel Xeon).", "r²SCAN+rVV10 relaxation of a slab in our DFT code, 5 runs (48 to 120 atoms): 26 to 706 s each on 16 vCPUs (AMD EPYC).", "r²SCAN+rVV10 single point of a slab in our DFT code, 5 runs (48 to 120 atoms): 17 to 123 s each on 16 vCPUs (AMD EPYC)."]}